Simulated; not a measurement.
{"formula": "ZnOs2O6", "space_group": "P4_2/mnm", "property": "effective masses", "method": {"name": "r²SCAN without spin–orbit coupling or phonons, as the bare bands' conductivity masses, averaged over each edge's carriers at 300 K", "program": "The DFT code and BoltzTraP2 26.3.1", "known_error": "We have no test on magnets, whose masses depend strongly on the functional."}, "notes": ["A carrier's mass is the harmonic mean over directions.", "The distance to the next band is the least at one k-point, among the states within 0.1 eV of the edge.", "Spin–orbit coupling on its heavy atoms can change the masses markedly.", "The moments are held in their order, which a real crystal may have lost at 300 K. Another order, even of nearly the same energy, can halve or double a heavy mass.", "Values are capped at 50 mₑ. A heavier mass is only rough, and the interpolation's noise can make it far too light.", "The remaining notes are on the crystal's structure and ground state.", "The ground state's two gaps alone don't show whether spin–orbit coupling has inverted the bands.", "The magnetic orders were compared without spin–orbit coupling, which is strong on Os, and can change which is lowest.", "r²SCAN can choose the wrong magnetic order, or give one to a crystal that really has none."], "caution": "Some of these results are doubtful; see the notes after them.", "values": {"electron_mass_mₑ": 1.4, "electron_masses_by_direction_mₑ": {"in the ab plane": 1.4, "along c": 1.4}, "electron_density_of_states_mass_mₑ": 1.4, "effective_density_of_conduction_states_at_300_K_per_cm3": 4.3e+19, "conduction_bottom_at": "Γ", "distance_to_the_next_conduction_band_of_its_spin_eV": 0.19, "hole_mass_mₑ": 2.6, "hole_masses_by_direction_mₑ": {"in the ab plane": 1.8, "along c": "over 50"}, "hole_density_of_states_mass_mₑ": 9.7, "effective_density_of_valence_states_at_300_K_per_cm3": 7.6e+20, "valence_top_at": "A", "distance_to_the_next_valence_band_of_its_spin_eV": 0.0}, "structure": {"cell": {"a": 4.603, "c": 9.201}, "sites": [["Zn", "2a", 0, 0, 0], ["Os", "4e", 0, 0, 0.3297], ["O", "4f", 0.3177, 0.3177, 0], ["O", "8j", 0.2982, 0.2982, 0.3238]], "relaxed_in": "r²SCAN", "starting_structure": "a guess, made by putting other elements into another crystal's structure, and relaxing or resizing it with learned potentials"}, "ground_state": {"method": "r²SCAN", "program": "dft", "energy_above_hull_meV_per_atom": 0, "magnetic_order": "antiferromagnetic"}, "notes_on_the_results": {"notes": ["Holes, whose edge lies at A: 1.79 mₑ in the ab plane and 69 along c, with a harmonic mean of 2.65. Their density-of-states mass, with all bands and valleys, is 9.70 mₑ. At the edge's own wavevector, the next band of its spin lies 0.04 eV lower. Among the states within 0.1 eV of the edge, that vertical distance falls to zero.", "HSE06 puts the conduction bottom at A, so the electrons' masses may differ from these.", "The gap of these bands, 0.23 eV, is well under HSE06's, 1.48, but HSE06 can overstate the gaps of such compounds, so either may be the nearer.", "The real crystal may be a metal, without these band edges.", "The remaining notes are on the crystal's structure and ground state.", "Against the structure on which the magnetic orders were first compared, the lowest one's relaxation strains the crystal by up to 1.2%.", "Without a U, the gap in r²SCAN of a compound with moments on an open d shell can be several times too narrow."]}, "run_times": {"this_property": ["r²SCAN single point with band energies, 6 runs (18 atoms, 192 k-points, spin-polarised): from 22 s (bands at 40 k-points) to 63 s (bands at 204 k-points) on 16 vCPUs, summing to 4.2 min.", "r²SCAN single point with band energies (18 atoms, 192 k-points, bands at 1 k-point, spin-polarised): 18 s on 4 vCPUs (AMD EPYC).", "BoltzTraP2, band interpolation and Boltzmann transport (18 atoms, 10 bands, 510 irreducible k-points): 20 s on 4 vCPUs (AMD EPYC).", "Together these used 71 vCPU-minutes."]}}